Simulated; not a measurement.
{"formula": "Rb3Gd(BO3)2", "space_group": "P-3m1", "property": "magnetic ordering temperature, exchange couplings and magnons", "method": {"name": "r²SCAN fit to collinear orders' energies, with a classical Monte Carlo", "program": "The DFT code and UppASD 6.0.2", "known_error": "Our tests had too few crystals with such spins to give its error."}, "notes": ["These values belong to the calculated collinear order, which may well not be the real one, and another order would have others.", "The couplings are from the energies of collinear orders, with the relaxed crystal held. 6 runs were made, in cells of up to 24 atoms. The k-meshes have 24 to 36 points.", "The model leaves out anisotropy, which can hold a collinear order against a small gain.", "The Curie–Weiss temperature is much rougher than an ordering temperature, and can have the wrong sign where couplings compete.", "A coupling's neighbours are the number of such pairs that an atom of its first site has, on average.", "With the same couplings, quantum spins S would have mean-field and Curie–Weiss temperatures (S + 1)/S times as large as these classical ones.", "The model leaves out the spins' dipolar energy, which matters where they order at a few kelvin.", "The remaining notes are on the crystal's structure and ground state.", "The gap in r²SCAN is typically 20 to 30% too narrow, by our tests.", "r²SCAN can choose the wrong magnetic order, or give one to a crystal that really has none."], "caution": "Some of these results are doubtful; see the notes after them.", "values": {"curie_temperature_K": null, "mean_field_temperature_K": null, "curie_weiss_temperature_K": -0.91, "model_keeps_the_order": false, "magnon_bandwidth_meV": null, "mean_spins_with_what_they_induce_μB": {"Gd": 7.0}, "chief_couplings": [{"pair": "Gd–Gd", "distance_Å": 5.65, "neighbours": 6, "J_meV": -0.04}, {"pair": "Gd–Gd", "distance_Å": 7.1, "neighbours": 2, "J_meV": 0.0}, {"pair": "Gd–Gd", "distance_Å": 9.07, "neighbours": 12, "J_meV": 0.0}]}, "structure": {"cell": {"a": 5.654, "c": 7.098}, "sites": [["Rb", "1a", 0, 0, 0], ["Rb", "2d", "1/3", "2/3", 0.2474], ["Gd", "1b", 0, 0, 0.5], ["B", "2d", "1/3", "2/3", 0.6923], ["O", "6i", 0.1916, 0.8084, 0.6922]], "relaxed_in": "r²SCAN", "starting_structure": "a guess, made by putting other elements into another crystal's structure, and relaxing or resizing it with learned potentials"}, "ground_state": {"method": "r²SCAN", "program": "dft", "energy_above_hull_meV_per_atom": 0, "magnetic_order": "ferromagnetic", "kind_of_order_is_decided_in_this_method": false}, "notes_on_the_results": {"notes": ["They are fitted to E = −Σ J e·e over pairs of unit vectors, so a positive J favours parallel spins. There are 3 couplings, out to 9.1 Å, which take in those of longer bonds. They have as many terms as there are energies, so nothing tests the fit. One of the orders lies 0.16 meV per spin below the calculated order.", "All of one atom's couplings add up to: Gd −0.24 meV.", "Cooled in UppASD, the model ends in a spiral with a period of about 8.5 Å, 0.18 meV per spin below this order. In that state the Gd–Gd pairs at 5.65 Å that are parallel in this order have a mean cosine of −0.50, and the Gd–Gd pairs at 9.07 Å that are parallel in this order have a mean cosine of −0.50.", "In a classical Monte Carlo (UppASD) the cooled state orders at 0.17 K, against 0.46 K in mean field. Since that state isn't the collinear order that was calculated, neither of its temperatures is given as a value.", "The remaining notes are on the crystal's structure and ground state.", "The magnetic order is undecided, since the lowest states are too close to rank with confidence."]}, "run_times": {"this_property": ["r²SCAN single point, 6 runs (24 atoms, spin-polarised): from 20 s (36 k-points) to 27 s (24 k-points) on 4 vCPUs (Intel Xeon), summing to 2.3 min.", "UppASD, classical Heisenberg Monte Carlo temperature scan with the model's ground state (1 spin and 10 couplings per cell, supercells of some thousands of spins): 22 s on 16 vCPUs (Intel Xeon).", "Together these used 15 vCPU-minutes."]}}